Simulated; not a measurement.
{"series": "Local modes of an atom on a site of Si in 4H-SiC", "what_changes": "the atom, with its charge", "about": "These values are gathered from the members' own records, and the series may have further members that aren't given here. A pair of members is compared in the methods that have both. The methods disagree on it if two put it in opposite orders, each by more than any stated margin, and it's otherwise too close to tell if one is within that margin. Signs are counted likewise. A percentage is null where the mean size is within the margin. Agreement between methods doesn't show that they're right.", "quantities": [{"quantity": "the harmonic wavenumber of the highest local vibrational mode of the defect's light atoms and their neighbours, in cm⁻¹", "methods_and_checks": ["Plane-wave PAW DFT in VASP, by finite displacements, in cells of 64 to 224 sites. Each method relaxes the defect itself, on one fixed lattice. A mode counts as local only outside the host's phonon bands, so a defect with none may still vibrate faster than one whose mode lies in a gap between them. Another method's value is for the mode that is highest in r²SCAN, though it may not be that method's own highest. It's r²SCAN's value times their ratio, which may be from a smaller cell or fewer k-points. A small v is a vacancy. For modes of heavier atoms, r²SCAN passed a check against 45 measured lines in semiconductors, with none in an oxide. It found no mode for one. Its harmonic values of the rest were 2.0% off on average and 9% at worst, and its changes between defects in one host were 8% off, with the right sign in 269 of the 270 that were over 3%. HSE06 was about 2% off, and PBEsol and RPBE 3 to 4% too low."], "members": [{"member": "Be_Si(-1)", "note": "In r²SCAN it lies in the gap between the host's phonon bands, from 627 to 740 cm⁻¹. The light atom with the largest share is Be (31%), which is nearest to C at 1.83 Å and C at 1.83 Å.", "r²SCAN": 710.0, "HSE06": 728.0}, {"member": "Be_Si(-2)", "note": "In r²SCAN it lies in the gap between the host's phonon bands, from 627 to 740 cm⁻¹. It's mostly a motion of the atoms about the light ones.", "r²SCAN": 700.0, "HSE06": 702.0, "PBEsol": 686.0, "RPBE": 693.0}, {"member": "Be_Si(0)", "note": "In r²SCAN it lies in the gap between the host's phonon bands, from 627 to 740 cm⁻¹. The light atom with the largest share is Be (22%), which is nearest to C at 1.78 Å and C at 1.87 Å. Its spin is undecided.", "r²SCAN": 720.0}, {"member": "B_Si(-1)", "note": "In r²SCAN it lies in the gap between the host's phonon bands, from 627 to 740 cm⁻¹. It's mostly a motion of the atoms about the light ones.", "r²SCAN": 718.0, "HSE06": 726.0, "PBEsol": 713.0, "RPBE": 718.0}, {"member": "C_Si(0)", "note": "In r²SCAN it lies in the gap between the host's phonon bands, from 627 to 740 cm⁻¹. It's mostly a motion of the atoms about the light ones. It probably has at least one mode outside the host's bands that wasn't calculated, and so isn't listed.", "r²SCAN": 718.0, "HSE06": 734.0, "PBEsol": 722.0, "RPBE": 722.0}, {"member": "Mg_Si(+1)", "note": "In r²SCAN it lies in the gap between the host's phonon bands, from 627 to 740 cm⁻¹. It's mostly a motion of the atoms about the light ones.", "r²SCAN": 662.0, "HSE06": 658.0, "PBEsol": 648.0, "RPBE": 654.0}, {"member": "Mg_Si(-1)", "note": "In r²SCAN it lies in the gap between the host's phonon bands, from 627 to 740 cm⁻¹. It's mostly a motion of the atoms about the light ones.", "r²SCAN": 706.0, "HSE06": 707.0, "PBEsol": 692.0, "RPBE": 698.0}, {"member": "Mg_Si(-2)", "note": "In r²SCAN it lies 1% above the host's phonon bands, but so near them that the longest longitudinal optical waves, which the cell lacks, may reach it. It's mostly a motion of the atoms about the light ones.", "r²SCAN": 968.0, "HSE06": 974.0, "PBEsol": 951.0, "RPBE": 957.0}, {"member": "Mg_Si(0)", "note": "In r²SCAN it lies in the gap between the host's phonon bands, from 627 to 740 cm⁻¹. It's mostly a motion of the atoms about the light ones.", "r²SCAN": 711.0, "HSE06": 717.0, "PBEsol": 689.0, "RPBE": 698.0}, {"member": "Al_Si(-1)", "note": "In r²SCAN no such mode was found."}, {"member": "P_Si(+1)", "note": "In r²SCAN no such mode was found."}, {"member": "S_Si(+2)", "note": "In r²SCAN it lies in the gap between the host's phonon bands, from 627 to 740 cm⁻¹. It's mostly a motion of the atoms about the light ones.", "r²SCAN": 695.0, "HSE06": 711.0, "PBEsol": 700.0, "RPBE": 695.0}, {"member": "S_Si(-1)", "note": "In r²SCAN no such mode was found."}, {"member": "S_Si(-2)", "note": "In r²SCAN no such mode was found."}, {"member": "S_Si(0)", "note": "In r²SCAN it lies in the gap between the host's phonon bands, from 627 to 740 cm⁻¹. It's mostly a motion of the atoms about the light ones. The defect has another mode, which lies higher and above the bands, but has no value here.", "r²SCAN": 720.0, "HSE06": 738.0, "PBEsol": 712.0, "RPBE": 716.0}], "agreement": {"margin": 10.0, "all methods": {"on_each_member's_sign": {"agree": 10, "disagree": 0}, "on_each_pair's_order": {"agree": 27, "disagree": 1, "too_close_to_tell": 17}}, "HSE06 against r²SCAN": {"on_each_member's_sign": {"agree": 10, "disagree": 0}, "on_each_pair's_order": {"agree": 28, "disagree": 0, "too_close_to_tell": 17}, "mean_difference": 8.7, "mean_absolute_difference_as_percent_of_the_mean_size": 1.3, "mean_absolute_difference_in_changes_between_members_as_percent_of_their_mean_size": 13.7}, "PBEsol against r²SCAN": {"on_each_member's_sign": {"agree": 9, "disagree": 0}, "on_each_pair's_order": {"agree": 24, "disagree": 1, "too_close_to_tell": 11}, "mean_difference": -9.44, "mean_absolute_difference_as_percent_of_the_mean_size": 1.6, "mean_absolute_difference_in_changes_between_members_as_percent_of_their_mean_size": 14.5}, "RPBE against r²SCAN": {"on_each_member's_sign": {"agree": 9, "disagree": 0}, "on_each_pair's_order": {"agree": 24, "disagree": 0, "too_close_to_tell": 12}, "mean_difference": -5.22, "mean_absolute_difference_as_percent_of_the_mean_size": 0.8, "mean_absolute_difference_in_changes_between_members_as_percent_of_their_mean_size": 9.0}}}]}